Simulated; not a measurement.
{"material": "amorphous Ge₁₇Te₈₃", "family": "chalcogenide glasses", "design": {"Ge": 17, "As": 0, "Sb": 0, "Si": 0, "Ga": 0, "chalcogens": {"Te": 100}}, "nominal_atomic_percent": {"Ge": 17, "Te": 83.0}, "method": "One small cell of this glass, which a learned potential quenched from the melt. r²SCAN-D3 in the DFT code relaxed the atoms without spin, in a cell whose volume the potential had set, and HSE06 was run on the result. A gap lies between a cell's highest filled and lowest empty levels at Γ. The gap without tail states leaves about four orbitals per hundred atoms out of each band. The formation energy is from the elements' crystals, with no correction. The quench is many orders of magnitude faster than any real melt's, and the glass has no hydrogen or pores, so a deposited film may be denser or lighter. This composition may crystallise or unmix when it is really melted. In tests r²SCAN-D3 lowered the potential's resting cells by 20 to 75 meV/atom, so the potential's structures are approximate.", "check_against_measurements": "None of these values has been checked against measurements.", "atoms_in_the_cell": {"Ge": 14, "Te": 67}, "shows_crystalline_order": false, "formation_energy_ev_per_atom": 0.068, "r2scan_gap_ev": 0.274, "r2scan_gap_without_tail_states_ev": 1.02, "hse06_gap_ev": 0.445, "hse06_gap_without_tail_states_ev": 1.367, "relaxation": {"converged": true, "steps": 15, "energy_change_ev": -3.448, "largest_force_left_ev_per_angstrom": 0.055}, "structure_from_the_learned_potential": {"cubic_cell_side_angstrom": 14.289, "positions_angstrom": {"Ge": [[5.105, 4.687, 8.13], [1.843, 10.755, 7.253], [5.612, 12.831, 2.841], [8.099, 10.308, 3.724], [0.971, 4.812, 5.826], [8.091, 3.294, 12.181], [13.182, 12.952, 7.012], [4.839, 11.636, 4.924], [12.117, 13.917, 3.007], [11.033, 5.015, 10.46], [8.652, 5.315, 13.554], [7.856, 11.794, 7.345], [13.032, 1.961, 12.204], [12.668, 2.158, 5.523]], "Te": [[3.753, 12.803, 11.616], [14.277, 0.528, 1.892], [1.911, 2.749, 7.137], [11.914, 10.495, 1.157], [7.005, 0.647, 3.529], [12.115, 11.061, 8.477], [7.539, 5.994, 5.585], [4.647, 1.916, 4.142], [4.636, 5.959, 5.901], [9.517, 8.22, 3.057], [13.213, 8.847, 11.898], [3.071, 10.346, 0.645], [2.366, 10.863, 4.688], [7.359, 7.621, 13.264], [5.438, 12.857, 7.18], [7.739, 11.676, 11.17], [11.041, 6.079, 12.848], [12.934, 11.972, 4.561], [1.97, 7.014, 6.749], [14.034, 9.2, 7.597], [10.579, 12.907, 1.173], [12.773, 6.919, 1.511], [10.983, 10.2, 12.798], [14.113, 12.923, 13.237], [2.835, 4.231, 9.342], [6.23, 7.704, 1.487], [4.797, 5.66, 11.804], [0.977, 10.729, 11.568], [8.225, 3.388, 5.975], [7.187, 11.261, 1.472], [9.022, 1.126, 13.298], [2.662, 7.256, 2.887], [1.334, 1.61, 13.09], [11.344, 2.524, 14.197], [5.822, 4.954, 1.815], [11.238, 8.327, 5.183], [6.306, 14.021, 11.967], [2.35, 7.539, 0.143], [12.504, 13.888, 11.212], [2.158, 4.433, 13.655], [4.946, 10.373, 12.929], [1.359, 13.228, 7.848], [10.719, 1.629, 3.893], [13.423, 3.786, 10.229], [5.531, 2.904, 12.052], [12.661, 4.71, 6.072], [13.71, 8.017, 3.901], [7.782, 9.198, 7.726], [6.022, 9.283, 4.959], [2.485, 0.945, 10.604], [10.965, 6.899, 8.66], [0.718, 1.364, 4.492], [9.235, 12.177, 5.144], [2.644, 8.46, 10.626], [8.52, 4.357, 1.691], [11.967, 0.873, 7.695], [6.198, 2.385, 7.574], [1.814, 4.61, 3.276], [3.909, 9.887, 8.648], [9.248, 12.993, 9.245], [9.293, 3.187, 9.877], [6.496, 6.269, 9.675], [3.893, 1.976, 1.467], [3.616, 13.452, 1.262], [9.448, 8.843, 9.992], [0.454, 5.75, 11.917], [13.442, 4.256, 1.744]]}}, "structure_relaxed_by_dft": {"cubic_cell_side_angstrom": 14.289, "positions_angstrom": {"Ge": [[5.213, 4.639, 8.337], [1.756, 10.936, 6.988], [5.835, 12.938, 2.723], [8.043, 10.184, 3.595], [0.989, 4.942, 5.786], [7.977, 3.072, 12.559], [13.103, 13.115, 6.975], [4.767, 11.588, 4.573], [12.431, 14.045, 2.829], [10.989, 4.998, 10.514], [8.57, 5.273, 13.658], [7.735, 11.59, 7.13], [12.926, 2.342, 12.275], [12.796, 2.271, 5.407]], "Te": [[3.587, 12.654, 11.441], [0.353, 0.81, 1.953], [1.803, 3.002, 7.258], [12.174, 10.38, 1.163], [7.033, 0.653, 3.979], [11.989, 11.179, 8.309], [7.957, 5.398, 6.215], [4.56, 1.841, 4.32], [5.211, 5.761, 6.004], [9.233, 7.884, 3.357], [13.281, 8.821, 11.463], [2.898, 10.154, 0.058], [2.209, 11.23, 4.384], [7.109, 7.451, 13.231], [5.306, 12.655, 6.916], [8.152, 11.976, 11.153], [10.809, 6.258, 12.775], [12.955, 12.156, 4.529], [2.145, 7.192, 6.416], [13.907, 9.394, 7.254], [10.762, 12.77, 1.303], [12.639, 6.832, 1.576], [11.549, 10.508, 12.683], [13.601, 12.983, 12.529], [2.909, 4.634, 9.576], [6.185, 7.859, 1.545], [4.689, 5.215, 11.853], [1.038, 10.741, 10.802], [8.181, 2.64, 6.491], [7.281, 11.25, 1.334], [8.307, 1.034, 14.142], [2.415, 7.477, 3.488], [0.993, 1.081, 12.813], [11.575, 2.719, 0.196], [5.953, 5.143, 2.064], [10.965, 8.534, 5.352], [6.465, 13.714, 12.669], [2.746, 7.353, 0.293], [11.53, 0.329, 11.368], [2.327, 4.178, 13.563], [4.844, 10.108, 12.463], [1.238, 13.301, 7.872], [10.878, 1.64, 3.736], [13.473, 4.145, 10.443], [5.473, 2.464, 11.966], [12.631, 4.854, 5.738], [13.374, 8.092, 3.888], [7.531, 9.044, 7.838], [5.9, 9.268, 4.732], [2.718, 0.971, 10.636], [10.928, 6.714, 8.505], [1.01, 1.503, 4.639], [9.147, 12.06, 4.988], [2.492, 8.408, 10.181], [8.632, 4.54, 1.884], [12.135, 1.117, 7.663], [5.786, 2.111, 7.775], [1.985, 4.674, 3.357], [3.849, 10.03, 8.32], [9.022, 13.133, 8.841], [9.522, 2.775, 10.415], [6.843, 5.854, 9.927], [4.165, 2.061, 1.539], [4.0, 13.651, 0.985], [9.448, 8.699, 9.829], [0.778, 6.319, 12.769], [13.517, 4.092, 1.703]]}}, "run_times": ["a learned potential's quench at 0.5 K/ps in LAMMPS, 4 melts to a run, 4 runs (400 atoms): 4,110 to 4,309 s each on 4 vCPUs (Intel Xeon).", "a learned potential's quench of 6 small cells in LAMMPS (81 atoms): 181 s on 4 vCPUs (AMD EPYC).", "r²SCAN-D3 relaxation, 6 runs (78 to 82 atoms): 198 to 789 s each on 16 vCPUs (AMD EPYC, Intel Xeon).", "r²SCAN-D3 single point, 6 runs (78 to 82 atoms): 10 to 25 s each on 16 vCPUs (AMD EPYC, Intel Xeon).", "HSE06 single point, 6 runs (78 to 82 atoms): 28 to 60 s each on 16 vCPUs (AMD EPYC, Intel Xeon)."]}